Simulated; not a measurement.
{"subject": "Diffusion of B along the coherent interface of W(001) with TiN(001)", "series": ["Solutes and the host's own atoms diffusing along the coherent interface of W(001) with TiN(001), in which the moving element changes", "Diffusion of B along interfaces of W (bcc), in which the liner or cap changes"], "method": "Plane-wave PAW r²SCAN, at a cutoff of 510 eV, with no spin–orbit coupling, zero-point energy, tunnelling or entropy. The periodic cell has 136 sites and one defect, 9.0 Å from its images. Its size is fixed, as are the atoms at its second interface, 15.0 Å away through the W and 8.7 Å on the other side. The perfect crystal's cell has 128 sites, and meshes that are about as dense. A learned potential proposed the defect's forms and the hops between them, some of several atoms at once, from 4.5 Å into the W, where heights are negative, to 1.0 Å beyond the interface. The guest wasn't tried on the sites of the TiN or inside that, where it may lie lower. An optimiser of ours then relaxed on r²SCAN's forces the forms that might be lowest, and the forms and saddles of the lowest routes, aiming at 0.03 eV/Å, on 5 k-points and with a Gaussian smearing of 0.25 eV. Those runs had no spin. Hops in which atoms pass from site to site in a ring round the cell were left out. Each relaxed hop was traced from end to end, in steps that move no atom by more than about 1 Å, so a short one may have no points but its ends and its top. No frequencies were calculated. Each energy is a single point on 32 k-points, with a search for lower electronic states, extrapolated from a smearing of 0.15 eV. There the program solves a few k-points and interpolates to the rest, and the search's trials take a coarser mesh. The other methods are such single points on r²SCAN's deciding structures, on 32 k-points, scaled to their own volume of W: PBEsol (480 eV, lengths × 0.9952) and RPBE (480 eV, lengths × 1.0091). Lengths, charges and moments are r²SCAN's. A route is a chain of hops that carries B on without end, at least partly along the named direction, and its migration barrier is its highest point over that defect's lowest form. Each activation energy counts from the lowest state in its own cell, so where the interface binds the mover it can have a higher one than the crystal and still carry more. An activation energy adds the cost of forming that defect from the lowest state of B in the same cell, with the host's atoms taken from or given to the perfect crystal. B was made to travel only as an interstitial.", "known_errors": "In random cases without a gap, a second search, twice as hard and on another potential, changed the easiest direction's value by 0.03 eV on average (2% of the mean value), and by over 0.1 eV in 4 of 32, and the other direction's by 0.02 eV on average (1% of the mean value), and by over 0.1 eV in 3 of 32. In tests, mostly of metals' grain boundaries, a new search in a cell of about twice the area changed the easiest direction's value by 0.15 eV on average (8% of the mean value), and by over 0.1 eV in 7 of 12, and the other direction's by 0.13 eV on average (6% of the mean value), and by over 0.1 eV in 3 of 11. One ordered boundary or interface at 0 K isn't a real one, which is more disordered and has many routes.", "lab_check": "This sort missed its lab check, of activation energies along wires' interfaces. Differences between liners or caps were off by 0.39 eV, or 128% of their measured size. Real liners and caps are often amorphous, and ours are crystals.", "clean_interface": {"method": "r²SCAN", "surface_cells_of_wire_and_partner": [1, 1], "angle_between_their_shortest_lattice_vectors_deg": 0.0, "wire_strain_percent": 0, "partner_principal_strains_percent": [5.9, 5.9], "wire_thickness_A": 15.0, "partner_thickness_A": 8.7, "wire_atoms_in_a_full_layer": 8, "wire_atoms_added_at_the_interface": 0, "wires_outer_layers": [{"atoms": 8, "spacing_from_the_partners_first_layer_A": 1.96}], "pairs_across_the_interface": {"W-N": {"shortest_A": 2.02, "within_2.8_A": {"pairs_per_nm2": 10.0, "mean_A": 2.02}}, "W-Ti": {"shortest_A": 2.93, "within_3.86_A": {"pairs_per_nm2": 49.8, "mean_A": 3.03}}}, "work_of_separation_J_m2": 5.52, "work_of_parting_one_layer_within_the_wire_J_m2": 8.36, "found_by": "learned potentials' searches over translations and the number of the wire's atoms, with the lowest forms relaxed in r²SCAN. The orientation and termination were chosen, and the interface was kept sharp."}, "in_the_perfect_crystal": [{"defect": "B on a site", "searched": {"PET-MAD": {"starts": 5, "forms": 1}, "r²SCAN": {"forms": 1}}, "forms": [{"form": "A", "B": {"neighbours_A": {"W": [2.35, 2.35, 2.35, 2.35, 2.43]}, "next_atom_beyond_those_A": 3.24, "Voronoi_volume_A3": 14.9, "from_the_nearest_W_site_A": 0.78, "Bader_charge_e": -0.78}, "over_the_lowest_form_eV": {"r²SCAN": 0.0}}], "lowest_form_over_the_lowest_state_of_B_here_eV": {"r²SCAN": 0.6, "PBEsol": 0.4, "RPBE": 0.55}}, {"defect": "B as an interstitial", "searched": {"PET-MAD": {"starts": 18, "forms": 1, "paths": 9}, "r²SCAN": {"forms": 1, "paths": 1}}, "forms": [{"form": "A", "B": {"neighbours_A": {"W": [1.97, 1.97, 2.21, 2.21, 2.21, 2.21]}, "next_atom_beyond_those_A": 3.55, "Voronoi_volume_A3": 9.6, "Bader_charge_e": -1.27}, "over_the_lowest_form_eV": {"r²SCAN": 0.0}}], "lowest_form_over_the_lowest_state_of_B_here_eV": {"r²SCAN": 0.0, "PBEsol": 0.0, "RPBE": 0.0}, "main_hops": [{"hop": 1, "between_forms": ["A", "A"], "atoms_that_move_A": [["B", 1.58]], "B_at_the_top": {"neighbours_A": {"W": [2.03, 2.03, 2.03, 2.03]}, "next_atom_beyond_those_A": 2.79, "Voronoi_volume_A3": 10.5, "Bader_charge_e": -0.98}, "top_over_its_two_ends_eV": {"r²SCAN": [1.7, 1.7]}, "top_over_the_lowest_form_eV": {"r²SCAN": 1.7}}], "lowest_route_in_any_direction": {"hops_in_a_repeat": 2, "repeat_A": 3.17, "highest_hop": 1, "migration_barrier_eV": {"r²SCAN": 1.7, "PBEsol": 1.6, "RPBE": 1.57}}}], "at_the_interface": [{"defect": "B on a site", "searched": {"PET-MAD": {"starts": 11, "forms": 2}, "r²SCAN": {"forms": 2}}, "forms": [{"form": "A", "B": {"height_A": -1.37, "neighbours_A": {"W": [2.19, 2.19, 2.19, 2.19], "Ti": [2.37]}, "next_atom_beyond_those_A": 3.28, "Voronoi_volume_A3": 14.0, "from_the_nearest_W_site_A": 1.11, "Bader_charge_e": -0.96}, "over_the_lowest_form_eV": {"r²SCAN": 0.0}}, {"form": "B", "B": {"height_A": -0.6, "neighbours_A": {"N": [1.48]}, "next_atom_beyond_those_A": 2.46, "Voronoi_volume_A3": 13.4, "from_the_nearest_W_site_A": 0.73, "Bader_charge_e": 0.29}, "over_the_lowest_form_eV": {"r²SCAN": 0.03}}], "lowest_form_over_the_lowest_state_of_B_here_eV": {"r²SCAN": 1.97, "PBEsol": 1.86, "RPBE": 1.77}}, {"defect": "B as an interstitial", "searched": {"PET-MAD": {"starts": 76, "forms": 13, "paths": 76}, "r²SCAN": {"forms": 3, "paths": 2}}, "forms": [{"form": "A", "B": {"height_A": -0.85, "neighbours_A": {"Ti": [2.01], "W": [2.02, 2.19, 2.19, 2.19, 2.19]}, "next_atom_beyond_those_A": 2.96, "Voronoi_volume_A3": 9.7, "Bader_charge_e": -1.33}, "over_the_lowest_form_eV": {"r²SCAN": 0.0}}, {"form": "B", "B": {"height_A": -0.94, "neighbours_A": {"W": [1.96, 1.96, 2.19, 2.2], "Ti": [2.35, 2.35]}, "next_atom_beyond_those_A": 2.67, "Voronoi_volume_A3": 10.0, "Bader_charge_e": -1.15}, "over_the_lowest_form_eV": {"r²SCAN": 1.77}}], "lowest_form_over_the_lowest_state_of_B_here_eV": {"r²SCAN": 0.0, "PBEsol": 0.0, "RPBE": 0.0}, "main_hops": [{"hop": 1, "between_forms": ["A", "B"], "atoms_that_move_A": [["B", 1.59]], "B_at_the_top": {"height_A": -0.94, "neighbours_A": {"W": [2.0, 2.0, 2.05], "Ti": [2.19]}, "next_atom_beyond_those_A": 2.6, "Voronoi_volume_A3": 10.7, "Bader_charge_e": -0.99}, "top_over_its_two_ends_eV": {"r²SCAN": [2.39, 0.62]}, "top_over_the_lowest_form_eV": {"r²SCAN": 2.39}}], "lowest_route_along_[010]": {"hops_in_a_repeat": 4, "repeat_A": {"[010]": 3.17, "[-100]": 3.17}, "highest_hop": 1, "migration_barrier_eV": {"r²SCAN": 2.39, "PBEsol": 2.24, "RPBE": 2.19}}, "lowest_route_along_[-100]": {"hops_in_a_repeat": 4, "repeat_A": {"[010]": 3.17, "[-100]": 3.17}, "highest_hop": 1, "migration_barrier_eV": {"r²SCAN": 2.39, "PBEsol": 2.24, "RPBE": 2.19}}}], "result": {"in the perfect crystal": {"carried_in_r²SCAN_by": "B as an interstitial", "activation_energy_eV": {"r²SCAN": 1.7, "PBEsol": 1.6, "RPBE": 1.57}}, "along [010]": {"carried_in_r²SCAN_by": "B as an interstitial", "activation_energy_eV": {"r²SCAN": 2.39, "PBEsol": 2.24, "RPBE": 2.19}}, "along [-100]": {"carried_in_r²SCAN_by": "B as an interstitial", "activation_energy_eV": {"r²SCAN": 2.39, "PBEsol": 2.24, "RPBE": 2.19}}, "segregation_energy_eV_negative_if_bound": {"r²SCAN": -1.56, "PBEsol": -1.57, "RPBE": -1.43}, "easiest_top_over_the_lowest_state_in_the_perfect_crystal_eV": {"r²SCAN": 0.83, "PBEsol": 0.67, "RPBE": 0.77}, "easiest_direction_less_the_perfect_crystal_eV": {"r²SCAN": 0.69, "PBEsol": 0.64, "RPBE": 0.62}, "agreement": "The methods agree on the sign. In r²SCAN, PBEsol and RPBE the activation energy is higher along the interface. They span 0.07 eV, or 10% of the largest.", "with_the_segregation_energy_counted": {"about": "That difference plus the segregation energy is the change in the activation energy of the flux of B, while it's dilute and in equilibrium with the perfect crystal. A strongly bound one soon fills its sites, and then gains less.", "easiest_direction_less_the_perfect_crystal_eV": {"r²SCAN": -0.87, "PBEsol": -0.93, "RPBE": -0.8}, "agreement": "The methods agree on the sign. In r²SCAN, PBEsol and RPBE that flux has a lower activation energy along the interface. They span 0.13 eV, or 14% of the largest."}, "log10_rates": {"about": "The common logarithm of (kT/h) exp(−E/kT), per second, with that activation energy as E. The prefactor is assumed, and entropies and correlation are left out, so it may be off by a few powers of ten.", "at_100_C": {"easiest direction": {"r²SCAN": -19.4, "PBEsol": -17.4, "RPBE": -16.7, "spread": 2.7}, "perfect crystal": {"r²SCAN": -10.1, "PBEsol": -8.7, "RPBE": -8.3, "spread": 1.8}}, "at_400_C": {"easiest direction": {"r²SCAN": -4.7, "PBEsol": -3.6, "RPBE": -3.2, "spread": 1.5}, "perfect crystal": {"r²SCAN": 0.4, "PBEsol": 1.2, "RPBE": 1.4, "spread": 1.0}}}}, "structures": {"of": "B as an interstitial, at the interface, relaxed in r²SCAN", "cell_A": [[6.3378, 6.3378, 0.0], [-6.3378, 6.3378, 0.0], [0.0, 0.0, 23.6875]], "interface_at_z_A": 11.84, "symbols": "W W W W Ti N Ti N Ti N Ti N W W W W Ti N Ti N Ti N Ti N W W W W W W W W W W W W W W W W W W W W W W W W W W W W W W W W Ti N Ti N Ti N Ti N Ti N Ti N Ti N Ti N Ti N Ti N Ti N Ti N W W W W W W W W W W W W W W W W W W W W W W W W W W W W W W W W Ti N Ti N Ti N Ti N Ti N Ti N Ti N Ti N Ti N Ti N Ti N Ti N B", "lowest_form_A": [[-4.54, 7.7, 21.98], [1.37, 4.97, 21.98], [-1.37, 4.54, 21.98], [-1.8, 8.14, 21.98], [1.67, 4.66, 19.01], [0.1, 3.07, 18.94], [1.5, 1.67, 19.01], [3.07, 3.27, 18.94], [-1.5, 7.83, 19.01], [-3.07, 6.24, 18.94], [-1.67, 4.84, 19.01], [-0.1, 6.44, 18.94], [-1.37, 10.87, 21.98], [4.54, 8.14, 21.98], [1.8, 7.7, 21.98], [1.37, 11.31, 21.98], [4.84, 7.83, 19.01], [3.27, 6.24, 18.94], [4.66, 4.84, 19.01], [6.24, 6.44, 18.94], [1.67, 11.0, 19.01], [0.1, 9.41, 18.94], [1.5, 8.01, 19.01], [3.07, 9.6, 18.94], [3.13, 3.2, 23.5], [0.03, 3.13, 23.5], [-0.04, 6.37, 23.5], [-3.14, 6.3, 23.5], [-4.75, 7.91, 1.4], [1.58, 4.76, 1.4], [-1.58, 4.75, 1.4], [-1.59, 7.93, 1.4], [3.17, 3.17, 2.98], [-0.0, 3.17, 2.96], [-0.0, 6.34, 2.98], [-3.17, 6.34, 2.97], [-1.59, 4.75, 4.55], [-1.59, 7.92, 4.55], [-4.75, 7.92, 4.55], [1.58, 4.76, 4.55], [-0.0, 6.35, 6.14], [-3.17, 6.34, 6.13], [3.18, 3.17, 6.14], [-0.0, 3.17, 6.08], [-1.62, 4.78, 7.68], [-1.58, 7.92, 7.72], [1.61, 1.55, 7.68], [1.61, 4.78, 7.68], [-0.0, 6.33, 9.33], [-3.17, 6.34, 9.34], [3.16, 3.17, 9.33], [-0.0, 3.17, 8.98], [-1.55, 4.72, 10.87], [-1.59, 7.92, 10.84], [1.54, 1.62, 10.87], [1.54, 4.72, 10.88], [0.0, 3.17, 13.01], [1.6, 4.76, 12.91], [3.18, 3.18, 12.77], [1.59, 1.57, 12.91], [-3.16, 6.33, 12.76], [-1.59, 7.92, 12.87], [-0.01, 6.36, 12.77], [-1.6, 4.77, 12.91], [1.67, 4.8, 14.88], [0.02, 3.14, 14.97], [1.64, 1.53, 14.88], [3.17, 3.18, 14.88], [-1.57, 7.94, 14.85], [-3.17, 6.33, 14.87], [-1.67, 4.83, 14.88], [-0.01, 6.36, 14.88], [-0.07, 3.24, 16.97], [1.56, 4.79, 16.98], [-3.12, 9.46, 16.97], [-4.71, 7.88, 16.98], [-3.2, 6.37, 16.98], [-1.61, 7.95, 16.97], [0.04, 6.3, 16.96], [-1.57, 4.74, 16.98], [6.3, 6.37, 23.5], [3.2, 6.3, 23.5], [3.13, 9.54, 23.5], [0.03, 9.47, 23.5], [-1.58, 11.08, 1.4], [4.74, 7.93, 1.4], [1.59, 7.91, 1.4], [1.58, 11.1, 1.4], [6.34, 6.34, 2.98], [3.17, 6.34, 2.97], [3.17, 9.51, 2.98], [-0.0, 9.51, 2.98], [1.58, 7.92, 4.55], [1.58, 11.09, 4.55], [-1.58, 11.09, 4.55], [4.75, 7.92, 4.55], [3.16, 9.51, 6.14], [-0.0, 9.51, 6.15], [6.34, 6.33, 6.14], [3.17, 6.34, 6.13], [1.58, 7.92, 7.71], [1.58, 11.09, 7.72], [4.75, 4.75, 7.71], [4.72, 7.89, 7.68], [3.17, 9.51, 9.33], [-0.0, 9.51, 9.35], [6.34, 6.34, 9.33], [3.17, 6.34, 9.34], [1.59, 7.91, 10.84], [1.59, 11.1, 10.84], [4.74, 4.76, 10.84], [4.79, 7.96, 10.88], [3.17, 6.33, 12.76], [4.74, 7.91, 12.91], [6.33, 6.32, 12.77], [4.75, 4.75, 12.87], [0.0, 9.5, 12.74], [1.58, 11.09, 12.87], [3.14, 9.51, 12.77], [1.58, 7.92, 12.87], [4.7, 7.84, 14.88], [3.18, 6.33, 14.88], [4.76, 4.74, 14.86], [6.33, 6.33, 14.88], [1.57, 11.07, 14.85], [0.0, 9.5, 14.86], [1.57, 7.94, 14.85], [3.14, 9.52, 14.88], [3.12, 6.39, 16.98], [4.71, 7.95, 16.98], [0.05, 12.62, 16.97], [-1.55, 11.06, 16.97], [-0.04, 9.55, 16.97], [1.55, 11.12, 16.97], [3.2, 9.46, 16.97], [1.61, 7.9, 16.97], [-0.0, 3.17, 11.0]], "top_of_the_easiest_route_A": [[-4.54, 7.7, 21.98], [1.37, 4.97, 21.98], [-1.37, 4.54, 21.98], [-1.8, 8.14, 21.98], [1.67, 4.66, 19.01], [0.1, 3.07, 18.94], [1.5, 1.67, 19.01], [3.07, 3.27, 18.94], [-1.5, 7.83, 19.01], [-3.07, 6.24, 18.94], [-1.67, 4.84, 19.01], [-0.1, 6.44, 18.94], [-1.37, 10.87, 21.98], [4.54, 8.14, 21.98], [1.8, 7.7, 21.98], [1.37, 11.31, 21.98], [4.84, 7.83, 19.01], [3.27, 6.24, 18.94], [4.66, 4.84, 19.01], [6.24, 6.44, 18.94], [1.67, 11.0, 19.01], [0.1, 9.41, 18.94], [1.5, 8.01, 19.01], [3.07, 9.6, 18.94], [3.13, 3.2, 23.5], [0.03, 3.13, 23.5], [-0.04, 6.37, 23.5], [-3.14, 6.3, 23.5], [-4.76, 7.91, 1.4], [1.57, 4.76, 1.4], [-1.59, 4.75, 1.4], [-1.6, 7.93, 1.4], [3.15, 3.17, 2.98], [-0.01, 3.17, 2.96], [-0.02, 6.34, 2.98], [-3.19, 6.34, 2.98], [-1.6, 4.75, 4.54], [-1.61, 7.93, 4.56], [-4.77, 7.92, 4.56], [1.56, 4.76, 4.56], [-0.02, 6.35, 6.14], [-3.19, 6.34, 6.13], [3.14, 3.17, 6.15], [-0.02, 3.17, 6.1], [-1.62, 4.77, 7.67], [-1.62, 7.94, 7.72], [1.56, 1.56, 7.71], [1.57, 4.78, 7.71], [-0.03, 6.37, 9.31], [-3.15, 6.29, 9.31], [3.07, 3.17, 9.4], [-0.05, 3.17, 9.11], [-1.54, 4.72, 10.84], [-1.64, 7.92, 10.85], [1.61, 1.28, 10.93], [1.6, 5.05, 10.93], [0.0, 3.16, 12.88], [1.63, 4.88, 12.94], [3.11, 3.18, 12.77], [1.62, 1.46, 12.94], [-3.11, 6.27, 12.82], [-1.6, 7.92, 12.88], [-0.02, 6.37, 12.8], [-1.55, 4.74, 12.88], [1.64, 4.82, 14.88], [0.03, 3.16, 14.9], [1.62, 1.53, 14.88], [3.16, 3.18, 14.87], [-1.57, 7.94, 14.85], [-3.15, 6.31, 14.89], [-1.61, 4.77, 14.87], [-0.0, 6.36, 14.89], [-0.04, 3.22, 16.96], [1.56, 4.79, 16.98], [-3.13, 9.46, 16.96], [-4.71, 7.89, 16.98], [-3.2, 6.37, 16.97], [-1.61, 7.96, 16.97], [0.05, 6.3, 16.97], [-1.55, 4.73, 16.98], [6.3, 6.37, 23.5], [3.2, 6.3, 23.5], [3.13, 9.54, 23.5], [0.03, 9.47, 23.51], [-1.59, 11.08, 1.4], [4.73, 7.93, 1.4], [1.58, 7.91, 1.4], [1.56, 11.1, 1.4], [6.32, 6.34, 2.98], [3.15, 6.34, 2.98], [3.15, 9.51, 2.98], [-0.02, 9.51, 2.98], [1.56, 7.92, 4.55], [1.56, 11.09, 4.55], [-1.6, 11.09, 4.56], [4.73, 7.92, 4.54], [3.15, 9.51, 6.13], [-0.03, 9.51, 6.15], [6.32, 6.33, 6.14], [3.15, 6.34, 6.13], [1.56, 7.94, 7.71], [1.56, 11.08, 7.71], [4.71, 4.74, 7.72], [4.71, 7.9, 7.67], [3.17, 9.51, 9.33], [-0.05, 9.51, 9.35], [6.3, 6.3, 9.31], [3.19, 6.39, 9.31], [1.58, 7.95, 10.86], [1.58, 11.06, 10.86], [4.7, 4.75, 10.85], [4.8, 7.95, 10.84], [3.23, 6.39, 12.82], [4.79, 7.93, 12.88], [6.31, 6.31, 12.8], [4.74, 4.75, 12.88], [-0.01, 9.5, 12.75], [1.59, 11.05, 12.88], [3.2, 9.51, 12.76], [1.59, 7.96, 12.88], [4.73, 7.9, 14.88], [3.19, 6.35, 14.89], [4.76, 4.73, 14.85], [6.33, 6.33, 14.89], [1.59, 11.05, 14.85], [0.0, 9.5, 14.87], [1.58, 7.96, 14.85], [3.18, 9.51, 14.88], [3.12, 6.39, 16.97], [4.72, 7.96, 16.98], [0.06, 12.62, 16.97], [-1.55, 11.06, 16.97], [-0.04, 9.55, 16.98], [1.56, 11.11, 16.97], [3.22, 9.46, 16.97], [1.61, 7.9, 16.98], [0.95, 3.17, 10.9]]}, "run_times": ["search for forms and paths on the learned potential PET-MAD, 12 runs (128 to 137 atoms): 2 to 263 s each on 8 vCPUs (AMD EPYC, Intel Xeon).", "search for forms and paths on the learned potential PET-MAD (137 atoms): 702 s on 16 vCPUs (Intel Xeon).", "force constants on the learned potential PET-MAD, from which DFT's optimiser starts, 6 runs (136 to 137 atoms): 33 to 66 s each on 8 vCPUs (AMD EPYC, Intel Xeon).", "r²SCAN relaxations of forms, paths and saddles in the DFT code, 6 runs (136 to 137 atoms): 21 to 44 s each on one H100.", "r²SCAN single point, with a search for lower electronic states, in the DFT code, 4 runs (128 to 136 atoms): 710 to 2,197 s each on 16 vCPUs (AMD EPYC, Intel Xeon, Intel Xeon 6975P-C, Intel Xeon Platinum 8488C).", "PBEsol stresses of the perfect crystal, for its lattice, in the DFT code (1 atoms): 4 s on 16 vCPUs (AMD EPYC).", "PBEsol single point, with a search for lower electronic states, in the DFT code, 7 runs (128 to 137 atoms): 16 to 28 s each on one H100.", "RPBE stresses of the perfect crystal, for its lattice, in the DFT code (1 atoms): 5 s on 16 vCPUs (AMD EPYC).", "RPBE single point, with a search for lower electronic states, in the DFT code, 7 runs (128 to 137 atoms): 18 to 45 s each on one H100.", "r²SCAN single point, with a search for lower electronic states, in the DFT code, 6 runs (128 to 137 atoms): 35 to 60 s each on one H100.", "PBEsol single point, with a search for lower electronic states, in the DFT code, 2 runs (128 to 136 atoms): 151 to 633 s each on 16 vCPUs (Intel Xeon).", "RPBE single point, with a search for lower electronic states, in the DFT code, 2 runs (128 to 136 atoms): 161 to 770 s each on 16 vCPUs (AMD EPYC 9755, Intel Xeon).", "r²SCAN relaxations of forms, paths and saddles in the DFT code, 3 runs (128 to 129 atoms): 560 to 1,100 s each on 8 vCPUs (Intel Xeon)."]}